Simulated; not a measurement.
{"formula": "Hf3NiPd2Ga3", "space_group": "P-6", "property": "plasma frequency and Fermi velocity", "method": {"name": "r²SCAN", "program": "The DFT code and BoltzTraP2 26.3.1", "known_error": "In our tests on 28 metals, its plasma frequencies missed the measured ones by 13% in the median and were mostly too high, most of all in the magnets Fe and FeSn, at 1.7 and 2.6 times the measured."}, "notes": ["BoltzTraP2 interpolated the bands from 13132 irreducible k-points. The sums over the Fermi surface are at 300 K, without spin–orbit coupling. The plasma frequency is Drude's, unscreened. All electrons are taken to have one mean free path λ, which isn't calculated. Correlations that make electrons heavier are left out."], "caution": "Some of these results are doubtful; see the notes after them.", "values": {"plasma_frequency_eV": 1.59, "rms_fermi_velocity_1e5_m_per_s": 2.86, "resistivity_times_mean_free_path_1e-16_ohm_m2": 63.0, "lowest_plasma_frequency_eV": 0.58, "highest_plasma_frequency_eV": 2.64, "resistivity_times_mean_free_path_along_best_axis_1e-16_ohm_m2": 23.9, "resistivity_times_mean_free_path_along_worst_axis_1e-16_ohm_m2": 350}, "structure": {"cell": {"a": 7.061, "c": 6.842}, "sites": [["Hf", "3j", 0.303, 0.0553, 0], ["Hf", "3k", 0.3357, 0.0681, 0.5], ["Ni", "2g", 0, 0, 0.2817], ["Pd", "1c", "1/3", "2/3", 0], ["Pd", "1d", "1/3", "2/3", 0.5], ["Pd", "2i", "2/3", "1/3", 0.2269], ["Ga", "6l", 0.063, 0.6704, 0.2506]], "relaxed_in": "r²SCAN", "starting_structure": "a guess, made by putting other elements into another crystal's structure, and relaxing or resizing it with learned potentials"}, "ground_state": {"method": "r²SCAN", "program": "dft", "energy_above_hull_meV_per_atom": 3, "magnetic_order": "none"}, "notes_on_the_results": {"notes": ["The plasma frequency is 0.58 eV in the ab plane and 2.64 along c, with a root mean square of 1.59. On their own k-mesh, these sums have 0.20 states per eV and atom at the Fermi level.", "The resistivity times λ is 350 × 10⁻¹⁶ Ω m² in the ab plane and 23.9 along c, with a harmonic mean of 63.0.", "Its free electrons move almost only along one direction. Such a metal often opens a gap by a Peierls distortion, which needs a larger cell or less symmetry than the relaxation allows."]}, "run_times": {"this_property": ["r²SCAN single point with band energies, 33 runs (18 atoms, 6×6×6 k-mesh): from 12 s (bands at 36 k-points) to 6.2 min (bands at 876 k-points) on 16 vCPUs, summing to 1.9 h.", "BoltzTraP2, band interpolation and Boltzmann transport, 5 runs (18 atoms): from 3 s (7 bands, 36 irreducible k-points) to 18 s (8 bands, 1,596 irreducible k-points) on 4 vCPUs (AMD EPYC), summing to 33 s.", "BoltzTraP2, band interpolation and Boltzmann transport, 2 runs (18 atoms, 8 bands): 1.7 min (4,580 irreducible k-points) and 11 min (13,132 irreducible k-points) on 32 vCPUs.", "Together these used 38 vCPU-hours."]}}